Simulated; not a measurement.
{"material": "Pnma YF₃(010) on P-4m2 Ga₂AsP(112) [zincblende (110)]", "family": "junctions of semiconductors and insulators", "design": {"substrate": "Ga2AsP", "film": "YF3", "fit": 1}, "method": "One abrupt interface between two stoichiometric slabs in vacuum, at 0 K, with the film strained to the substrate. Indices are on the axes of each space group's standard setting. Each crystal was relaxed beforehand in r²SCAN+rVV10 in VASP. The learned potential PET-MAD ranked its faces and endings, and with D3 chose the arrangement, and but for magnetic metals and some other magnets set the film's thinning and inner displacements and each slab's far face, which DFT holds as they are. r²SCAN+rVV10 in our DFT code (PAW, 480 eV, dipole correction) relaxed up to 6 Å on each side of the interface, and the same atoms of each slab alone, for up to three pairs of endings. The values are those of the pair with the highest work of separation less the cost of its two cuts, which is the potential's less what the bare slabs gain in DFT. Band edges are those of the unstrained bulk crystals in HSE06, plus any spin–orbit shift from r²SCAN in VASP, lined up by the atoms' potentials in each slab's middle, and followed to the interface along any field there.", "check_against_measurements": {"summary": "The valence offsets were compared with published measurements on 103 pairs, whatever face was measured, and the conduction offsets on 40, many of them derived from measured gaps. They were 0.91 and 0.93 eV off (root mean square). Half of the valence offsets were within 0.38 eV, but 19 missed by over 1 eV, and the worst by 3.9 eV. Sorted afterwards, those with a face that is said to be made neutral by a partly filled plane, or with a warning of a field, did no better than predicting no change, and those with a gap of over 6 eV were about 1.2 eV off. The work and the dipole are unchecked. About a fifth of the library was added after this comparison: most of its magnets, ordered alloys and semimetals, every crystal of over 24 atoms, and those with Pr, Nd or a noble gas.", "properties": {"valence offset": {"bar": "missed, with a mean error in a change of 0.92 eV, against a bar of 0.35 and 1.76 for predicting no change", "least_change_taken_as_resolved": "0.95 eV"}, "conduction offset": {"bar": "missed, with a mean error in a change of 0.70 eV, against a bar of 0.35 and 1.42 for predicting no change", "least_change_taken_as_resolved": "0.95 eV"}}}, "warnings": ["Ga₂AsP is a small ordered cell, which stands for a crystal whose mixed atoms are usually disordered. Its gap and band edges may differ from a random one's by a few tenths of an eV.", "Nothing tests how far the two crystals would react in time, or whether this interface could be grown. Other faces, endings or oxygen contents can give very different values."], "caution": "Some of these results are doubtful; see the notes after them.", "substrate": {"formula": "Ga2AsP", "space_group": "P-4m2", "lattice_lengths_A": [3.912, 3.912, 5.561], "face": "(112)", "cells_in_the_ending": 1, "outer_planes_before_relaxing": "Ga₂AsP, Ga₂AsP at 2.0 Å", "on_the_relaxed_bare_face": "each element's outermost atom lies at a depth of 0.0 Å for As, 0.1 Å for P and 0.7 Å for Ga", "hse06_gap_eV": 1.76, "r2scan_rvv10_gap_without_spin_orbit_coupling_eV": 1.45, "spin_orbit_coupling_included": true, "bare_ionisation_energy_eV": 5.39, "bare_electron_affinity_eV": 3.63}, "film": {"formula": "YF3", "space_group": "Pnma", "lattice_lengths_A": [6.37, 6.835, 4.34], "face": "(010)", "cells_in_the_ending": 1, "outer_planes_before_relaxing": "F₂, Y₂F₂ at 1.3 Å, F₂ at 2.6 Å", "on_the_relaxed_bare_face": "each element's outermost atom lies at a depth of 0.0 Å for F and 1.2 Å for Y", "note": "The lattice lengths are the unstrained crystal's, and the bare levels the strained film's.", "hse06_gap_eV": 10.31, "r2scan_rvv10_gap_without_spin_orbit_coupling_eV": 8.72, "spin_orbit_coupling_included": true, "bare_ionisation_energy_eV": 10.76, "bare_electron_affinity_eV": 0.44}, "fit": "3 cells of YF₃(010) on 2 of Ga₂AsP(112), with [101] along [11-1], in 86.8 Å² and 240 atoms; the film is strained by +4.2% and +0.5% in the plane and −1.1% along its normal", "values": {"valence_offset_eV": -5.69, "conduction_offset_eV": 2.86, "work_of_separation_J_per_m2": 0.31, "shortest_distance_across_A": 1.93, "interface_dipole_eV": -0.33, "alignment": "straddling (type I), with the lower conduction edge in Ga₂AsP and the higher valence edge in Ga₂AsP"}, "standard_errors": {}, "definitions": {"valence_offset_eV": "The film's valence edge less the substrate's.", "conduction_offset_eV": "The film's conduction edge less the substrate's.", "work_of_separation_J_per_m2": "The energy to part the interface into two relaxed slabs, with the film still strained.", "shortest_distance_across_A": "The shortest distance between an atom of the substrate and one of the film.", "interface_dipole_eV": "How far joining raises the film's levels against the substrate's, from where a common vacuum level puts them."}, "search": ["the learned potential PET-MAD, with D3's dispersion, relaxed 32 placings, and has a work of separation of 0.33 J/m² for this one", "Ga₂AsP ends, before relaxing and in one cell of its face, in Ga₂AsP, Ga₂AsP at 2.0 Å", "YF₃ ends, before relaxing and in one cell of its face, in F₂, Y₂F₂ at 1.3 Å, F₂ at 2.6 Å", "Ga₂AsP's indices are on its ordered cell's axes, and its (112) is the (110) face of its parent zincblende"], "other_endings": [], "bonding": "shortest distance across 1.93 Å (F–Ga, the film's atom first); contacts within 1.17 times their covalent radii and 0.7 Å of both atoms' shortest: F–Ga 1.2 per nm² at 1.93 Å, Y–P 2.3 per nm² at 3.13–3.33 Å, Y–As 2.3 per nm² at 3.20–3.38 Å", "structure": {"cell_A": [[0.0, 7.845, 0.0], [-11.065, 0.0, 0.0], [0.0, 0.0, 57.6]], "symbols": "Ga As P Ga Ga As P Ga Ga As P Ga Ga As P Ga Ga As P Ga Ga As P Ga Ga As P Ga Ga As P Ga Ga As P Ga Ga As P Ga Ga As P Ga Ga As P Ga Ga As P Ga Ga As P Ga Ga As P Ga Ga As P Ga Ga As P Ga Ga As P Ga Ga As P Ga Ga As P Ga Ga As P Ga Ga As P Ga Ga As P Ga Ga As P Ga F F Y Y F F F F F F Y Y F F F F F F Y Y F F F F F F Y Y F F F F F F Y Y F F F F F F Y Y F F F F F F Y Y F F F F F F Y Y F F F F F F Y Y F F F F F F Y Y F F F F F F Y Y F F F F F F Y Y F F F F F F Y Y F F F F F F Y Y F F F F F F Y Y F F F F F F Y Y F F F F F F Y Y F F F F F F Y Y F F F F", "substrate_atoms": 96, "positions_from_the_learned_potential_A": [[-3.71, 3.82, 7.79], [-2.58, 5.83, 7.12], [-2.62, 1.84, 7.24], [-3.8, 7.78, 7.83], [-1.37, 1.84, 9.26], [-5.54, 3.85, 9.35], [-5.54, 7.76, 9.39], [-1.41, 5.85, 9.3], [-4.12, 7.74, 11.31], [-2.74, 1.89, 11.3], [-2.75, 5.8, 11.3], [-4.15, 3.88, 11.36], [-1.38, 5.77, 13.24], [-5.53, 7.76, 13.27], [-5.53, 3.84, 13.27], [-1.38, 1.92, 13.31], [-4.15, 3.82, 15.2], [-2.77, 5.81, 15.24], [-2.77, 1.89, 15.24], [-4.15, 7.81, 15.27], [-1.38, 1.87, 17.16], [-5.53, 3.86, 17.2], [-5.53, 7.78, 17.2], [-1.38, 5.86, 17.23], [-4.15, 7.76, 19.12], [-2.77, 1.91, 19.16], [-2.77, 5.83, 19.16], [-4.15, 3.91, 19.19], [-1.38, 5.81, 21.08], [-5.53, 7.8, 21.12], [-5.53, 3.88, 21.12], [-1.38, 1.96, 21.15], [-4.15, 3.86, 23.05], [-2.77, 5.85, 23.08], [-2.77, 1.93, 23.08], [-4.15, 0.0, 23.11], [-1.39, 1.91, 24.99], [-5.5, 3.87, 25.06], [-5.5, 7.81, 25.06], [-1.35, 5.88, 25.04], [-4.11, 7.78, 27.02], [-2.78, 1.93, 26.97], [-2.73, 5.85, 26.97], [-4.13, 3.96, 27.11], [-1.0, 5.75, 28.54], [-5.37, 7.77, 29.1], [-5.53, 4.02, 29.0], [-1.11, 1.91, 28.7], [-9.24, 3.82, 7.79], [-8.11, 5.83, 7.12], [-8.15, 1.84, 7.24], [-9.33, 7.78, 7.83], [-6.9, 1.84, 9.26], [-0.01, 3.85, 9.35], [-0.0, 7.76, 9.39], [-6.94, 5.85, 9.3], [-9.65, 7.74, 11.31], [-8.27, 1.89, 11.3], [-8.28, 5.8, 11.3], [-9.68, 3.88, 11.36], [-6.92, 5.77, 13.24], [-11.07, 7.76, 13.27], [-0.0, 3.84, 13.27], [-6.92, 1.92, 13.31], [-9.68, 3.82, 15.2], [-8.3, 5.81, 15.24], [-8.3, 1.89, 15.24], [-9.68, 7.81, 15.27], [-6.92, 1.87, 17.16], [-0.0, 3.86, 17.2], [-11.07, 7.78, 17.2], [-6.92, 5.86, 17.23], [-9.68, 7.76, 19.12], [-8.3, 1.91, 19.16], [-8.3, 5.83, 19.16], [-9.68, 3.91, 19.19], [-6.92, 5.81, 21.08], [-11.07, 7.8, 21.12], [-0.0, 3.88, 21.12], [-6.92, 1.96, 21.15], [-9.68, 3.86, 23.05], [-8.3, 5.85, 23.08], [-8.3, 1.93, 23.08], [-9.68, 0.0, 23.11], [-6.92, 1.89, 25.04], [-11.04, 3.88, 25.04], [-0.0, 7.83, 25.04], [-6.87, 5.88, 25.03], [-9.73, 7.79, 27.02], [-8.3, 1.9, 27.06], [-8.37, 5.87, 26.88], [-9.65, 3.89, 27.06], [-6.7, 5.91, 28.44], [-10.89, 7.74, 29.16], [-10.9, 3.81, 29.04], [-6.58, 1.98, 28.79], [-2.79, 2.36, 50.48], [-5.32, 0.22, 50.48], [-2.99, 4.21, 49.23], [-3.51, 0.65, 49.24], [-1.28, 0.31, 49.31], [-4.06, 6.2, 49.31], [-5.34, 0.33, 47.92], [-2.69, 2.37, 47.92], [-0.17, 1.95, 47.12], [-2.89, 7.8, 47.12], [-2.5, 5.91, 45.83], [-2.08, 1.69, 45.83], [-4.36, 2.05, 45.81], [-1.39, 3.87, 45.81], [-2.93, 7.79, 44.56], [-0.16, 1.91, 44.56], [-2.63, 2.33, 43.71], [-5.4, 0.37, 43.7], [-3.07, 4.22, 42.44], [-3.47, 0.59, 42.44], [-1.19, 0.22, 42.44], [-4.18, 6.26, 42.44], [-5.4, 0.37, 41.18], [-2.63, 2.33, 41.18], [-0.16, 1.91, 40.33], [-2.93, 7.79, 40.32], [-2.49, 5.9, 39.06], [-2.09, 1.69, 39.06], [-4.37, 2.06, 39.06], [-1.38, 3.87, 39.06], [-2.93, 7.79, 37.8], [-0.16, 1.91, 37.8], [-2.63, 2.33, 36.95], [-5.4, 0.37, 36.94], [-3.07, 4.2, 35.72], [-3.5, 0.56, 35.73], [-1.2, 0.25, 35.66], [-4.15, 6.21, 35.71], [-5.37, 0.22, 34.39], [-2.67, 2.29, 34.4], [-0.21, 2.01, 33.43], [-2.99, 7.69, 33.64], [-2.5, 5.82, 32.38], [-2.13, 1.51, 32.36], [-4.34, 1.98, 32.17], [-1.11, 4.01, 32.14], [-2.93, 7.58, 31.17], [-2.11, 2.12, 30.31], [-6.48, 4.98, 50.48], [-9.0, 2.84, 50.48], [-6.68, 6.82, 49.23], [-7.2, 3.27, 49.24], [-4.97, 2.93, 49.31], [-7.74, 0.97, 49.31], [-9.03, 2.94, 47.92], [-6.38, 4.98, 47.92], [-3.86, 4.56, 47.12], [-6.57, 2.57, 47.12], [-6.19, 0.68, 45.83], [-5.77, 4.31, 45.83], [-8.05, 4.66, 45.81], [-5.08, 6.49, 45.81], [-6.62, 2.56, 44.56], [-3.85, 4.52, 44.56], [-6.32, 4.95, 43.71], [-9.09, 2.99, 43.7], [-6.76, 6.84, 42.44], [-7.16, 3.2, 42.44], [-4.88, 2.83, 42.44], [-7.87, 1.03, 42.44], [-9.09, 2.99, 41.18], [-6.32, 4.95, 41.18], [-3.85, 4.52, 40.33], [-6.62, 2.56, 40.32], [-6.17, 0.67, 39.06], [-5.77, 4.3, 39.06], [-8.06, 4.68, 39.06], [-5.07, 6.48, 39.06], [-6.62, 2.56, 37.8], [-3.85, 4.52, 37.8], [-6.32, 4.95, 36.95], [-9.09, 2.99, 36.94], [-6.79, 6.8, 35.68], [-7.14, 3.15, 35.64], [-4.88, 2.79, 35.66], [-7.84, 1.02, 35.68], [-9.06, 2.98, 34.32], [-6.4, 4.86, 34.33], [-3.86, 4.46, 33.62], [-6.54, 2.36, 33.48], [-6.02, 0.41, 32.22], [-5.62, 4.0, 32.16], [-7.8, 4.33, 31.98], [-5.19, 6.22, 32.2], [-6.69, 2.12, 30.9], [-3.58, 4.47, 31.15], [-10.16, 7.59, 50.48], [-1.63, 5.45, 50.48], [-10.37, 1.59, 49.23], [-10.89, 5.88, 49.24], [-8.66, 5.54, 49.31], [-0.37, 3.59, 49.31], [-1.65, 5.56, 47.92], [-10.07, 7.6, 47.92], [-7.55, 7.18, 47.12], [-10.26, 5.19, 47.12], [-9.87, 3.29, 45.83], [-9.46, 6.92, 45.83], [-0.67, 7.28, 45.81], [-8.77, 1.26, 45.81], [-10.31, 5.18, 44.56], [-7.54, 7.14, 44.56], [-10.01, 7.56, 43.71], [-1.71, 5.6, 43.7], [-10.45, 1.61, 42.44], [-10.85, 5.82, 42.44], [-8.57, 5.45, 42.44], [-0.49, 3.64, 42.44], [-1.71, 5.6, 41.18], [-10.01, 7.56, 41.18], [-7.54, 7.14, 40.33], [-10.31, 5.18, 40.32], [-9.86, 3.29, 39.06], [-9.46, 6.92, 39.06], [-0.68, 7.29, 39.06], [-8.76, 1.25, 39.06], [-10.31, 5.18, 37.8], [-7.54, 7.14, 37.8], [-10.01, 7.56, 36.95], [-1.71, 5.6, 36.94], [-10.48, 1.67, 35.67], [-10.84, 5.87, 35.71], [-8.59, 5.48, 35.7], [-0.46, 3.66, 35.66], [-1.67, 5.54, 34.42], [-10.04, 7.72, 34.42], [-7.62, 7.28, 33.53], [-10.17, 5.38, 33.6], [-9.89, 3.63, 32.26], [-9.54, 7.29, 32.25], [-0.73, 7.42, 32.32], [-9.38, 1.58, 31.72], [-9.95, 5.54, 31.14], [-7.69, 7.39, 31.06]], "relaxed_positions_A": [[-3.71, 3.82, 7.79], [-2.58, 5.83, 7.12], [-2.62, 1.84, 7.24], [-3.8, 7.78, 7.83], [-1.37, 1.84, 9.26], [-5.54, 3.85, 9.35], [-5.54, 7.76, 9.39], [-1.41, 5.85, 9.3], [-4.12, 7.74, 11.31], [-2.74, 1.89, 11.3], [-2.75, 5.8, 11.3], [-4.15, 3.88, 11.36], [-1.38, 5.77, 13.24], [-5.53, 7.76, 13.27], [-5.53, 3.84, 13.27], [-1.38, 1.92, 13.31], [-4.15, 3.82, 15.2], [-2.77, 5.81, 15.24], [-2.77, 1.89, 15.24], [-4.15, 7.81, 15.27], [-1.38, 1.87, 17.16], [-5.53, 3.86, 17.2], [-5.53, 7.78, 17.2], [-1.38, 5.86, 17.23], [-4.15, 7.76, 19.12], [-2.77, 1.91, 19.16], [-2.77, 5.83, 19.16], [-4.15, 3.91, 19.19], [-1.38, 5.81, 21.08], [-5.53, 7.8, 21.12], [-5.53, 3.88, 21.12], [-1.38, 1.96, 21.15], [-4.15, 3.86, 23.05], [-2.77, 5.85, 23.08], [-2.77, 1.93, 23.08], [-4.15, 0.0, 23.11], [-1.4, 1.92, 24.99], [-5.51, 3.88, 25.07], [-5.51, 7.81, 25.06], [-1.35, 5.89, 25.04], [-4.12, 7.78, 27.02], [-2.79, 1.95, 26.98], [-2.72, 5.86, 26.99], [-4.13, 3.98, 27.12], [-0.99, 5.76, 28.56], [-5.34, 7.8, 29.12], [-5.54, 4.05, 29.02], [-1.11, 1.91, 28.69], [-9.24, 3.82, 7.79], [-8.11, 5.83, 7.12], [-8.15, 1.84, 7.24], [-9.33, 7.78, 7.83], [-6.9, 1.84, 9.26], [-0.01, 3.85, 9.35], [-0.0, 7.76, 9.39], [-6.94, 5.85, 9.3], [-9.65, 7.74, 11.31], [-8.27, 1.89, 11.3], [-8.28, 5.8, 11.3], [-9.68, 3.88, 11.36], [-6.92, 5.77, 13.24], [-11.07, 7.76, 13.27], [0.0, 3.84, 13.27], [-6.92, 1.92, 13.31], [-9.68, 3.82, 15.2], [-8.3, 5.81, 15.24], [-8.3, 1.89, 15.24], [-9.68, 7.81, 15.27], [-6.92, 1.87, 17.16], [0.0, 3.86, 17.2], [-11.07, 7.78, 17.2], [-6.92, 5.86, 17.23], [-9.68, 7.76, 19.12], [-8.3, 1.91, 19.16], [-8.3, 5.83, 19.16], [-9.68, 3.91, 19.19], [-6.92, 5.81, 21.08], [-11.07, 7.8, 21.12], [0.0, 3.88, 21.12], [-6.92, 1.96, 21.15], [-9.68, 3.86, 23.05], [-8.3, 5.85, 23.08], [-8.3, 1.93, 23.08], [-9.68, 0.0, 23.11], [-6.91, 1.89, 25.02], [-11.04, 3.89, 25.05], [-0.01, 7.84, 25.05], [-6.88, 5.88, 25.04], [-9.75, 7.79, 27.02], [-8.31, 1.9, 27.04], [-8.37, 5.89, 26.9], [-9.66, 3.91, 27.07], [-6.71, 5.96, 28.48], [-10.89, 7.76, 29.19], [-10.9, 3.81, 29.06], [-6.57, 2.0, 28.73], [-2.79, 2.36, 50.46], [-5.32, 0.22, 50.47], [-2.99, 4.2, 49.22], [-3.51, 0.65, 49.22], [-1.28, 0.31, 49.3], [-4.06, 6.2, 49.29], [-5.34, 0.33, 47.91], [-2.69, 2.36, 47.91], [-0.17, 1.94, 47.1], [-2.89, 7.8, 47.1], [-2.5, 5.9, 45.81], [-2.08, 1.69, 45.81], [-4.36, 2.04, 45.8], [-1.4, 3.87, 45.8], [-2.93, 7.79, 44.54], [-0.16, 1.91, 44.54], [-2.64, 2.33, 43.69], [-5.4, 0.37, 43.69], [-3.07, 4.22, 42.43], [-3.48, 0.58, 42.43], [-1.19, 0.21, 42.43], [-4.18, 6.25, 42.43], [-5.4, 0.37, 41.16], [-2.63, 2.33, 41.16], [-0.16, 1.91, 40.31], [-2.93, 7.79, 40.31], [-2.49, 5.9, 39.05], [-2.09, 1.68, 39.05], [-4.37, 2.06, 39.05], [-1.38, 3.86, 39.04], [-2.93, 7.79, 37.78], [-0.16, 1.91, 37.78], [-2.64, 2.33, 36.93], [-5.4, 0.37, 36.93], [-3.06, 4.2, 35.7], [-3.51, 0.57, 35.71], [-1.21, 0.25, 35.66], [-4.15, 6.22, 35.72], [-5.37, 0.21, 34.38], [-2.67, 2.29, 34.39], [-0.22, 2.01, 33.43], [-2.99, 7.68, 33.65], [-2.53, 5.81, 32.37], [-2.12, 1.48, 32.35], [-4.33, 1.94, 32.21], [-1.1, 4.04, 32.16], [-2.93, 7.56, 31.17], [-2.1, 2.13, 30.33], [-6.48, 4.97, 50.46], [-9.01, 2.84, 50.47], [-6.68, 6.82, 49.22], [-7.2, 3.27, 49.22], [-4.97, 2.93, 49.3], [-7.75, 0.97, 49.29], [-9.03, 2.94, 47.91], [-6.38, 4.98, 47.91], [-3.86, 4.56, 47.1], [-6.58, 2.57, 47.1], [-6.19, 0.67, 45.81], [-5.77, 4.3, 45.81], [-8.05, 4.66, 45.8], [-5.09, 6.48, 45.8], [-6.62, 2.56, 44.54], [-3.85, 4.52, 44.54], [-6.32, 4.94, 43.69], [-9.09, 2.98, 43.69], [-6.76, 6.83, 42.43], [-7.16, 3.2, 42.43], [-4.88, 2.83, 42.43], [-7.87, 1.02, 42.43], [-9.09, 2.99, 41.16], [-6.32, 4.94, 41.16], [-3.85, 4.52, 40.31], [-6.62, 2.56, 40.31], [-6.18, 0.67, 39.05], [-5.78, 4.3, 39.05], [-8.06, 4.68, 39.05], [-5.07, 6.48, 39.04], [-6.62, 2.56, 37.78], [-3.85, 4.52, 37.78], [-6.32, 4.94, 36.93], [-9.09, 2.98, 36.93], [-6.78, 6.79, 35.65], [-7.14, 3.16, 35.62], [-4.88, 2.79, 35.68], [-7.83, 1.02, 35.69], [-9.07, 2.97, 34.33], [-6.41, 4.88, 34.34], [-3.88, 4.47, 33.65], [-6.53, 2.37, 33.53], [-6.04, 0.41, 32.21], [-5.63, 3.98, 32.15], [-7.8, 4.34, 32.03], [-5.17, 6.22, 32.21], [-6.66, 2.14, 30.98], [-3.59, 4.4, 31.2], [-10.17, 7.59, 50.46], [-1.63, 5.45, 50.47], [-10.37, 1.59, 49.22], [-10.89, 5.88, 49.22], [-8.66, 5.54, 49.3], [-0.37, 3.58, 49.29], [-1.66, 5.56, 47.91], [-10.07, 7.59, 47.91], [-7.55, 7.17, 47.1], [-10.26, 5.18, 47.1], [-9.88, 3.29, 45.81], [-9.46, 6.92, 45.81], [-0.67, 7.27, 45.8], [-8.77, 1.25, 45.8], [-10.31, 5.17, 44.54], [-7.54, 7.14, 44.54], [-10.01, 7.56, 43.69], [-1.71, 5.6, 43.69], [-10.45, 1.6, 42.43], [-10.85, 5.81, 42.43], [-8.57, 5.44, 42.43], [-0.49, 3.64, 42.43], [-1.71, 5.6, 41.16], [-10.01, 7.56, 41.16], [-7.54, 7.14, 40.31], [-10.31, 5.17, 40.31], [-9.86, 3.28, 39.05], [-9.46, 6.91, 39.05], [-0.68, 7.29, 39.05], [-8.76, 1.25, 39.04], [-10.31, 5.17, 37.78], [-7.54, 7.14, 37.78], [-10.01, 7.56, 36.93], [-1.71, 5.6, 36.93], [-10.47, 1.67, 35.65], [-10.84, 5.88, 35.68], [-8.6, 5.5, 35.7], [-0.47, 3.66, 35.65], [-1.67, 5.54, 34.41], [-10.05, 7.71, 34.41], [-7.63, 7.27, 33.54], [-10.16, 5.36, 33.61], [-9.9, 3.62, 32.24], [-9.54, 7.27, 32.24], [-0.73, 7.41, 32.34], [-9.34, 1.57, 31.79], [-9.94, 5.52, 31.13], [-7.68, 7.36, 31.07]], "largest_force_eV_per_A": 0.014}, "notes_on_the_results": {"warnings": ["The joined cell has rearranged, moving an atom of F in YF₃ by 2.1 Å, and another search could end elsewhere.", "The crystals have begun to react or mix, and the values include that. These atoms have lost at least half of their shortest bonds to their own crystal, and are bonded to the other: 1 F of YF₃ (from Y to Ga)."]}, "run_times": ["structure search with the learned potential PET-MAD and D3 (240 atoms): 808 s on 16 vCPUs (AMD EPYC).", "r²SCAN+rVV10 potentials and edges of a bulk crystal in our DFT code, 2 runs (4 to 16 atoms): 5 to 7 s each on 16 vCPUs (AMD EPYC, Intel Xeon).", "HSE06 band edges of a bulk crystal in our DFT code, 2 runs (4 to 16 atoms): 6 to 9 s each on 16 vCPUs (AMD EPYC, Intel Xeon).", "r²SCAN+rVV10 relaxation of a slab in our DFT code, 3 runs (96 to 240 atoms): 98 to 1,080 s each on 16 vCPUs (AMD EPYC, Intel Xeon).", "r²SCAN+rVV10 single point of a slab in our DFT code, 3 runs (96 to 240 atoms): 69 to 396 s each on 16 vCPUs (AMD EPYC)."]}